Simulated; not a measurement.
{"formula": "LaPtAuSi2", "space_group": "P4/nmm", "property": "plasma frequency and Fermi velocity", "method": {"name": "r²SCAN", "program": "The DFT code and BoltzTraP2 26.3.1", "known_error": "In our tests on 28 metals, its plasma frequencies missed the measured ones by 13% in the median and were mostly too high, most of all in the magnets Fe and FeSn, at 1.7 and 2.6 times the measured."}, "notes": ["BoltzTraP2 interpolated the bands from 276 irreducible k-points. The sums over the Fermi surface are at 300 K, without spin–orbit coupling. The plasma frequency is Drude's, unscreened. All electrons are taken to have one mean free path λ, which isn't calculated. Correlations that make electrons heavier are left out."], "structure": {"origin_choice": 2, "cell": {"a": 4.34, "c": 10.044}, "sites": [["La", "2c", 0.25, 0.25, 0.2571], ["Pt", "2c", 0.25, 0.25, 0.6142], ["Au", "2a", 0.75, 0.25, 0], ["Si", "2b", 0.75, 0.25, 0.5], ["Si", "2c", 0.25, 0.25, 0.8564]], "relaxed_in": "r²SCAN", "starting_structure": "a guess, made by putting other elements into another crystal's structure, and relaxing or resizing it with learned potentials"}, "values": {"plasma_frequency_eV": 4.89, "rms_fermi_velocity_1e5_m_per_s": 7.61, "resistivity_times_mean_free_path_1e-16_ohm_m2": 16.3, "lowest_plasma_frequency_eV": 2.96, "highest_plasma_frequency_eV": 5.61, "resistivity_times_mean_free_path_along_best_axis_1e-16_ohm_m2": 12.5, "resistivity_times_mean_free_path_along_worst_axis_1e-16_ohm_m2": 41.5}, "ground_state": {"method": "r²SCAN", "program": "dft", "energy_above_hull_meV_per_atom": 0, "magnetic_order": "none"}, "notes_on_the_results": {"notes": ["The plasma frequency is 5.61 eV in the ab plane and 2.96 along c, with a root mean square of 4.89. On their own k-mesh, these sums have 0.30 states per eV and atom at the Fermi level.", "The resistivity times λ is 12.5 × 10⁻¹⁶ Ω m² in the ab plane and 41.5 along c, with a harmonic mean of 16.3."]}, "run_times": {"this_property": ["r²SCAN single point with band energies (10 atoms, 256 k-points, bands at 50 k-points): 17 s on 4 vCPUs (AMD EPYC).", "r²SCAN single point with band energies, 4 runs (10 atoms, 256 k-points): from 10 s (bands at 126 k-points) to 17 s (bands at 320 k-points) on 16 vCPUs (AMD EPYC), summing to 53 s.", "BoltzTraP2, band interpolation and Boltzmann transport, 3 runs (10 atoms, 5 bands): from 5 s (50 irreducible k-points) to 5 s (276 irreducible k-points) on 4 vCPUs (AMD EPYC), summing to 15 s.", "Together these used 16 vCPU-minutes."]}}